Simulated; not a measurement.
{"property": "local vibrational modes of a defect", "host": "diamond", "formula": "C", "defect": "O on a site of C paired with Sn on a site of C", "symbol": "O_C–Sn_C", "charge": "+1", "space_group_of_the_host": "Fd-3m", "series": ["Local modes of O on a site of C paired with another defect, in diamond", "Local modes of O_C–Sn_C in diamond, by charge", "Local modes of O_C–Sn_C(+1) across hosts"], "method": "Every value is calculated by DFT, and not measured, in the plane-wave PAW program VASP 6.6.1, and is in the meta-GGA r²SCAN unless it's under another method's name. The cell has 96 sites, on the lattice of r²SCAN in our DFT code, with one mean-value k-point, a cutoff of 500 eV and the PAW files C_GW_new, O_GW_new and Sn_d. Its charge has a uniform background, and its forces no correction for that. Each run began with a rough one in PBEsol, from neutral atoms, whose mismatch in charge can set off a BRMIX warning there. The form and spin that it starts from were the lowest at this charge in HSE06, in a search of many sites, shapes and spins in our DFT code, on an earlier build, in which this charge is stable for some Fermi levels. That leaves out states whose carrier spreads into the host's bands. Such a search misses a lower form in about 4% of cases. r²SCAN relaxed that start, and moved the light atom (O#1) by ±0.02 Å along three axes. The other force constants began as the perfect supercell's in r²SCAN, with guessed springs for new bonds. Those that a local mode needs were then calculated, by further moves along it, until at least 95% of it lay along calculated moves. That analysis is by our own code. To compare methods, the screened hybrid HSE06 and the GGAs PBEsol and RPBE were each set to relax the defect in that cell, and to move one light atom there along its stiffest axis. All keep that one lattice. Each method's own would change its values. There is no dispersion term, spin–orbit coupling, temperature or zero-point expansion of the lattice.", "lab_check": "For modes of heavier atoms, r²SCAN passed a check against 45 measured lines in semiconductors, with none in an oxide. It found no mode for one. Its harmonic values of the rest were 2.0% off on average and 9% at worst, and its changes between defects in one host were 8% off, with the right sign in 269 of the 270 that were over 3%. HSE06 was about 2% off, and PBEsol and RPBE 3 to 4% too low. Over both H and heavier atoms, 45 isotope shifts were 4.6% off. Most of the measured lines were read in abstracts, reviews and tables, and no mode in a gap of the host's bands was among them.", "known_error": "In 95 defects in oxides, nitrides and other crystals with wide gaps, a cell of about twice this size changed local modes by 0.5% on average and 2.6% at most, but for one that relaxed otherwise. A 2×2×2 k-mesh changed those of about 120 defects by 0.2% on average and 3% at most. Harder PAW files at 950 eV changed 115 defects' modes by 0.5% on average and 7% at most. Moving every atom changed three defects' by at most 0.2%. A mode near a band's edge can count as local in one cell and not in another, and one can be missed if it's weakly localised, above all in a gap, or if it lies mostly on a displaced neighbour. Under 1,000 cm⁻¹ HSE06's values, which come from its forces, are now and then rough. ", "definitions": "A local mode here lies outside the perfect crystal's phonon bands (over 1% above their top, or in a gap and 2.5% clear of them), and has at least 30% of its kinetic energy on the light atoms and their neighbours. The defect's other atoms may have modes of their own, which are given apart, and only where they were calculated and lie over 2% above the bands. The point group is that of the atoms within about 3 Å of the defect, to 0.05 Å. Modes that it makes degenerate are given as one, at their mean, since the cell's shape and its k-points can split them, and can lower the point group too. Wavenumbers are harmonic unless they're called anharmonic, and are for each element's commonest isotope. Whether a mode shows in infrared absorption or Raman scattering isn't calculated. A light atom's force constants and own wavenumbers are with every other atom held, along its three principal axes, and aren't lines of a spectrum. Its quartiles are those of the wavenumbers among which its kinetic energy along that axis is shared once all atoms move. Inside the host's bands these are rough, since they rest mostly on the perfect crystal's force constants, and are no sharp lines. A small v is a vacancy.", "structure_in_r²SCAN": {"shape": "One O lies 0.51 Å from a 4-fold site of C, with 2 C at 1.45 to 1.46 Å and 1 Sn at 1.88 Å. One Sn lies on a 4-fold site of C, with 5 C at 1.87 to 2.58 Å and 1 O at 1.88 Å. Those two atoms are 1.88 Å apart.", "point_group": "Cs", "atoms_Å": {"O#1": "0.000 0.000 0.000", "C#2": "0.832 -0.581 -1.036", "C#3": "-1.039 -0.573 0.844", "Sn#4": "-0.905 1.376 -0.900", "C#5": "0.932 1.594 0.936"}, "largest_force_left_eV/Å": 0.002}, "electrons_in_r²SCAN": {"net_spin_μB": 1, "moments_in_the_atoms'_spheres_μB": {"O#1": 0.08, "C#5": 0.48}, "least_gap_within_one_spin_at_the_k_point_eV": 2.5, "energies_of_other_net_spins_above_it_unrelaxed_eV": {"3 μB": 3.91}}, "top_of_the_host's_phonon_bands_in_r²SCAN": "1349 cm⁻¹, from the force constants of a perfect cell of 216 sites.", "local_modes": "In r²SCAN none was found about O#1, whose motion is shared among the host's own modes, or only weakly localised.", "light_atoms_in_r²SCAN": [{"atom": "O#1", "neighbours_Å": {"C#2": 1.45, "C#3": 1.455, "Sn#4": 1.877}, "principal_axes": [{"axis": "0.36 -0.88 0.31", "force_constant_eV/Å²": 48.8, "own_wavenumber_cm⁻¹": 911, "quartiles_cm⁻¹": [830, 920, 1010]}, {"axis": "-0.69 -0.03 0.72", "force_constant_eV/Å²": 30.5, "own_wavenumber_cm⁻¹": 720, "quartiles_cm⁻¹": [440, 660, 900]}, {"axis": "0.63 0.47 0.62", "force_constant_eV/Å²": 20.0, "own_wavenumber_cm⁻¹": 583, "quartiles_cm⁻¹": [440, 470, 650]}]}], "own_wavenumber_of_O#1_along_its_stiffest_axis": {"by_method_cm⁻¹": {"r²SCAN": 911, "HSE06": 913, "PBEsol": 872, "RPBE": 878}, "methods'_range_as_%_of_their_mean": 4.6}, "bonds_by_method_Å": {"mean from O#1 to C#2 and C#3": {"r²SCAN": 1.453, "HSE06": 1.443, "PBEsol": 1.453, "RPBE": 1.46}}, "host_crystal": {"primitive_cell_Å": ["0.0000 1.7799 -1.7799", "-1.7799 -1.7799 0.0000", "0.0000 1.7799 1.7799"], "supercell_matrices": {"96 sites": [[2, 4, 4], [0, 4, 1], [-2, 0, 3]]}}, "run_times": ["r²SCAN relaxation, force constants and local modes, in VASP, in the small cell (96 atoms): 840 s on 16 vCPUs (AMD EPYC).", "HSE06 relaxation and displacements, in VASP, in the small cell (96 atoms): 959 s on 32 vCPUs (AMD EPYC).", "PBEsol relaxation and displacements, in VASP, in the small cell (96 atoms): 445 s on 16 vCPUs (AMD EPYC).", "RPBE relaxation and displacements, in VASP, in the small cell (96 atoms): 562 s on 16 vCPUs (AMD EPYC).", "r²SCAN single point at another spin, in VASP, in the small cell (96 atoms): 156 s on 16 vCPUs (AMD EPYC)."]}